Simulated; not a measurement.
{"material": "I4₁md NbP(001) on P-3m1 Nd₂O₂Se(0001)", "family": "metals on semiconductors and insulators", "design": {"substrate": "Nd2O2Se", "film": "NbP", "fit": 1}, "method": "One abrupt interface between two stoichiometric slabs in vacuum, at 0 K, with the film strained to the substrate. The bulk runs that line the slabs up are on that build too, but HSE06's edges are from an earlier one, and keep the places that they have there against the middle of r²SCAN+rVV10's gap. Indices are on the axes of each space group's standard setting. Each crystal was relaxed beforehand in r²SCAN+rVV10 in VASP. The learned potential PET-MAD ranked its faces and endings, and with D3 chose the arrangement, and but for magnetic metals and some other magnets set the film's thinning and inner displacements and each slab's far face, which DFT holds as they are. On earlier builds of our DFT code (PAW, 480 eV, dipole correction), r²SCAN+rVV10 first relaxed up to 6 Å on each side of the interface, and the same atoms of each slab alone, for up to three pairs of endings. The reported pair is the one that then had the highest work of separation less the cost of its two cuts, which is the potential's less what the bare slabs gain in DFT. The (001) of NbP is cut with its metal outermost. Wherever its bare slab's outer plane isn't yet wholly of P, the method starts that slab again with its outer bilayer slid and turned over, so that each Nb lies over an atom of P in the next bilayer, and each P over one of Nb. The film is then joined to the substrate again. PET-MAD, with D3, tries 48 placings of the two relaxed slabs as rigid bodies, and r²SCAN+rVV10 relaxes the best. That cell ends 0.18 J/m² above the first, so the first is reported. In the reported joined cell, NbP's outer plane is still wholly of Nb. The other bare slab is the search's own, and may not be its lowest. Band edges are those of the unstrained bulk crystals in HSE06, plus any spin–orbit shift, lined up by the atoms' potentials in each slab's middle, and followed to the interface along any field there. The spin–orbit shifts of Nd₂O₂Se are from r²SCAN in VASP.", "check_against_measurements": {"summary": "The barriers were compared with published measurements on 249 pairs, whatever face was measured and with a pair's two barriers related by its measured gap, and were 0.45 eV off for electrons and 0.53 for holes (root mean square), with the largest misses on wide gaps. Their differences between two substrates under one metal beat predicting none, though for electrons only narrowly without the gaps of over 5 eV, but those between two metals on one substrate didn't: they were 0.44 eV off against 0.38, though 70% of those measured at 0.2 eV or more had the right sign. The works were compared with those of 62 pairs, mostly from liquid drops on ceramics or glass and then raised by 28% (the median by which the solid metals' calculated surface energies exceed their liquids' measured surface tensions), and were 0.76 J/m² too high on average, most of all on nitrides, SiC and diamond, and their differences were worse than predicting none (1.04 against 0.54 J/m²). The dipole is unchecked. Where two metals' barriers were calculated to differ by 0.65 eV or more, the measured difference was typically a third of that, so a ranking of metals is the calculation's, and may not hold in real contacts. The 25 electron barriers that were calculated at 0.6 eV or less, with 1.5 eV or more for holes, were 0.5 eV too low on average. About a fifth of the library was added after this comparison: most of its magnets, ordered alloys and semimetals, every crystal of over 24 atoms, and those with Pr, Nd or a noble gas. Eleven electron barriers with those metals, seven of them Cr's, were then 0.77 eV off, or 0.43 without Cr on BN, which was 2.2 eV too low. Three more were stopped unfinished.", "properties": {"electron barrier": {"bar": "missed, with an error in a change of substrate of 0.63 eV, against a bar of 0.40 and 1.31 for predicting no change", "least_change_taken_as_resolved": "0.65 eV"}, "hole barrier": {"bar": "missed, with an error in a change of substrate of 0.80 eV, against a bar of 0.40 and 1.71 for predicting no change", "least_change_taken_as_resolved": "0.8 eV"}}, "failed": {"a barrier's change between two metals on one substrate": "an error of 0.44 eV, against a bar of 0.40 and 0.38 for predicting no change", "work of separation": "an error in a change of 1.04 J/m², against a bar of 0.45 and 0.54 for predicting no change"}}, "known_limit": "Against measurements of liquid metals on crystals with a gap, this method's works of separation did worse than predicting no change. They are those of ideal, clean faces, and can be many times the measured ones, above all on diamond, SiC and nitrides.", "warnings": ["In real Nd₂O₂Se, 4f levels can lie inside this gap, which may then be narrower, and neither code has them.", "Nothing tests how far the two crystals would react in time, or whether this interface could be grown. Other faces, endings or oxygen contents can give very different values."], "caution": "Some of these results are doubtful; see the notes after them.", "substrate": {"formula": "Nd2O2Se", "space_group": "P-3m1", "lattice_lengths_A": [3.991, 3.991, 7.023], "face": "(0001)", "cells_in_the_ending": 1, "outer_planes_before_relaxing": "O, Nd at 0.6 Å, Se at 2.6 Å", "on_the_relaxed_bare_face": "each element's outermost atom lies at a depth of 0.0 Å for O, 0.6 Å for Nd and 2.6 Å for Se", "hse06_gap_eV": 2.98, "r2scan_rvv10_gap_without_spin_orbit_coupling_eV": 2.47, "spin_orbit_coupling_included": true, "bare_ionisation_energy_eV": 4.84, "bare_electron_affinity_eV": 1.86}, "film": {"formula": "NbP", "space_group": "I4_1md", "lattice_lengths_A": [3.334, 3.334, 11.399], "face": "(001)", "cells_in_the_ending": 1, "outer_planes_before_relaxing": "Nb, P at 0.9 Å, Nb at 2.8 Å", "on_the_relaxed_bare_face": "each element's outermost atom lies at a depth of 0.0 Å for P and 0.8 Å for Nb", "note": "The lattice lengths are the unstrained crystal's, and the bare levels the strained film's.", "bare_work_function_eV": 4.61}, "fit": "6 cells of NbP(001) on 5 of Nd₂O₂Se(0001), with [100] along [1-100], in 69.0 Å² and 135 atoms; the film is strained by +3.6% and −0.3% in the plane and −1.5% along its normal", "values": {"electron_barrier_eV": 0.87, "hole_barrier_eV": 2.12, "work_of_separation_J_per_m2": 0.9, "shortest_distance_across_A": 2.07, "interface_dipole_eV": 1.89}, "standard_errors": {}, "definitions": {"electron_barrier_eV": "The substrate's conduction edge less the Fermi level.", "hole_barrier_eV": "The Fermi level less the substrate's valence edge.", "work_of_separation_J_per_m2": "The energy to part the interface into two relaxed slabs, with the film still strained.", "shortest_distance_across_A": "The shortest distance between an atom of the substrate and one of the film.", "interface_dipole_eV": "How far joining raises the film's levels against the substrate's, from where a common vacuum level puts them."}, "search": ["the learned potential PET-MAD, with D3's dispersion, relaxed 32 placings, and has a work of separation of 2.30 J/m² for this one, against its own bare slabs", "Nd₂O₂Se ends, before relaxing and in one cell of its face, in O, Nd at 0.6 Å, Se at 2.6 Å", "NbP ends, before relaxing and in one cell of its face, in Nb, P at 0.9 Å, Nb at 2.8 Å", "the potential has no spin, and was given La in place of Nd"], "other_endings": [], "bonding": "shortest distance across 2.07 Å (Nb–O, the film's atom first); contacts within 1.17 times their covalent radii and 0.7 Å of both atoms' shortest: Nb–O 11.6 per nm² at 2.07–2.61 Å, Nb–Nd 2.9 per nm² at 3.06 Å, P–Nd 4.4 per nm² at 3.25–3.38 Å", "structure": {"cell_A": [[0.0, 6.912, 0.0], [-9.976, -3.456, 0.0], [0.0, 0.0, 48.0]], "symbols": "O Nd Se Nd O O Nd Se Nd O O Nd Se Nd O O Nd Se Nd O O Nd Se Nd O O Nd Se Nd O O Nd Se Nd O O Nd Se Nd O O Nd Se Nd O O Nd Se Nd O O Nd Se Nd O O Nd Se Nd O O Nd Se Nd O O Nd Se Nd O O Nd Se Nd O P Nb P Nb P Nb P Nb P Nb P Nb P Nb P Nb P Nb P Nb P Nb P Nb P Nb P Nb P Nb P Nb P Nb P Nb P Nb P Nb P Nb P Nb P Nb P Nb P Nb P Nb P Nb P Nb P Nb P Nb", "substrate_atoms": 75, "positions_from_the_learned_potential_A": [[-7.98, 2.3, 7.19], [-5.99, 1.15, 7.77], [-7.98, 0.0, 9.87], [-7.98, 2.3, 11.98], [-5.99, 1.15, 12.58], [-7.98, 2.3, 14.35], [-5.99, 1.15, 14.95], [-7.98, 0.0, 16.98], [-7.98, 2.3, 19.0], [-5.99, 1.15, 19.61], [-7.98, 2.3, 21.37], [-5.99, 1.16, 22.0], [-8.03, 0.01, 24.11], [-7.88, 2.28, 26.11], [-5.72, 1.14, 26.84], [-3.99, 2.3, 7.19], [-2.0, 1.15, 7.77], [-3.99, 0.0, 9.87], [-3.99, 2.3, 11.98], [-2.0, 1.15, 12.58], [-3.99, 2.3, 14.35], [-2.0, 1.15, 14.95], [-3.99, 0.0, 16.98], [-3.99, 2.3, 19.0], [-2.0, 1.15, 19.61], [-3.99, 2.3, 21.37], [-1.99, 1.15, 22.01], [-4.02, 0.0, 24.12], [-3.85, 2.36, 26.18], [-1.87, 1.03, 26.78], [-5.99, -1.15, 7.19], [-3.99, 4.61, 7.77], [-5.99, 3.46, 9.87], [-5.99, -1.15, 11.98], [-3.99, 4.61, 12.58], [-5.99, -1.15, 14.35], [-3.99, 4.61, 14.95], [-5.99, 3.46, 16.98], [-5.99, -1.15, 19.0], [-3.99, 4.61, 19.61], [-5.99, -1.15, 21.37], [-3.99, 4.61, 22.01], [-5.96, 3.46, 24.12], [-6.13, -1.09, 26.18], [-4.25, 4.59, 26.84], [-0.0, 2.3, 7.19], [-7.98, -2.3, 7.77], [-0.0, 0.0, 9.87], [0.0, 2.3, 11.98], [-7.98, -2.3, 12.58], [0.0, 2.3, 14.35], [-7.98, -2.3, 14.95], [0.0, 0.0, 16.98], [0.0, 2.3, 19.0], [-7.98, -2.3, 19.61], [0.0, 2.3, 21.37], [-7.99, -2.31, 22.01], [-0.0, 6.88, 24.15], [-9.98, -1.08, 26.24], [-8.1, -2.42, 26.78], [-2.0, 5.76, 7.19], [-0.0, 4.61, 7.77], [-2.0, 3.46, 9.87], [-2.0, 5.76, 11.98], [-9.98, 1.15, 12.58], [-2.0, 5.76, 14.35], [-9.98, 1.15, 14.95], [-2.0, 3.46, 16.98], [-2.0, 5.76, 19.0], [-9.98, 1.15, 19.61], [-2.0, 5.76, 21.37], [-0.0, 4.62, 22.0], [-1.95, 3.47, 24.11], [-2.1, 5.73, 26.12], [-9.97, 1.16, 27.18], [-3.31, -0.75, 40.81], [-4.96, 0.98, 39.96], [-1.64, 6.16, 38.03], [-3.31, 0.98, 37.1], [-1.64, 4.44, 35.21], [-3.31, -0.74, 34.29], [-3.33, 4.44, 32.41], [-4.98, -0.74, 31.48], [-3.3, -0.74, 29.58], [-5.03, 1.0, 28.83], [-3.31, 2.7, 40.81], [-4.96, 4.43, 39.96], [-1.64, 2.71, 38.03], [-3.31, 4.44, 37.1], [-1.64, 0.99, 35.21], [-3.31, 2.71, 34.29], [-3.33, 0.99, 32.41], [-4.97, 2.71, 31.48], [-3.3, 2.72, 29.54], [-4.92, 4.45, 28.83], [-6.63, -0.75, 40.81], [-8.29, 0.98, 39.96], [-4.97, -0.75, 38.03], [-6.63, 0.98, 37.1], [-4.97, 4.44, 35.21], [-6.63, -0.74, 34.29], [-6.63, 4.44, 32.41], [-8.3, -0.74, 31.51], [-6.66, -0.74, 29.54], [-8.45, 1.0, 28.9], [-6.63, 2.7, 40.81], [-8.29, -2.48, 39.96], [-4.97, 2.71, 38.03], [-6.63, 4.44, 37.1], [-4.97, 0.99, 35.21], [-6.63, 2.71, 34.29], [-6.63, 0.98, 32.41], [-8.29, 2.72, 31.54], [-6.66, 2.72, 29.58], [-8.28, -2.48, 28.83], [-9.96, -0.75, 40.81], [-1.64, 4.43, 39.96], [-8.29, -0.75, 38.03], [-9.96, 0.98, 37.1], [-8.29, -2.47, 35.21], [-9.96, -0.74, 34.29], [-9.97, -2.46, 32.43], [-1.66, 2.71, 31.51], [-9.97, -0.84, 29.64], [-1.51, 4.45, 28.9], [-9.96, 2.7, 40.81], [-1.64, 0.98, 39.96], [-8.29, 2.71, 38.03], [-9.96, -2.48, 37.1], [-8.29, 0.99, 35.21], [-9.96, 2.71, 34.29], [-9.97, 0.98, 32.43], [-1.67, 6.17, 31.53], [-9.97, 2.8, 29.7], [-1.67, 0.98, 28.83]], "relaxed_positions_A": [[-7.98, 2.3, 7.19], [-5.99, 1.15, 7.77], [-7.98, 0.0, 9.87], [-7.98, 2.3, 11.98], [-5.99, 1.15, 12.58], [-7.98, 2.3, 14.35], [-5.99, 1.15, 14.95], [-7.98, 0.0, 16.98], [-7.98, 2.3, 19.0], [-5.99, 1.15, 19.61], [-7.98, 2.3, 21.37], [-5.99, 1.16, 21.98], [-7.99, -0.01, 23.99], [-7.99, 2.33, 25.84], [-6.31, 1.05, 26.93], [-3.99, 2.3, 7.19], [-2.0, 1.15, 7.77], [-3.99, 0.0, 9.87], [-3.99, 2.3, 11.98], [-2.0, 1.15, 12.58], [-3.99, 2.3, 14.35], [-2.0, 1.15, 14.95], [-3.99, 0.0, 16.98], [-3.99, 2.3, 19.0], [-2.0, 1.15, 19.61], [-3.99, 2.3, 21.37], [-2.0, 1.15, 21.98], [-4.07, 0.0, 24.06], [-3.89, 2.31, 26.14], [-1.82, 1.09, 26.49], [-5.99, -1.15, 7.19], [-3.99, 4.61, 7.77], [-5.99, 3.46, 9.87], [-5.99, -1.15, 11.98], [-3.99, 4.61, 12.58], [-5.99, -1.15, 14.35], [-3.99, 4.61, 14.95], [-5.99, 3.46, 16.98], [-5.99, -1.15, 19.0], [-3.99, 4.61, 19.61], [-5.99, -1.15, 21.37], [-3.99, 4.61, 21.98], [-5.9, 3.46, 24.06], [-6.09, -1.14, 26.14], [-3.67, 4.51, 26.92], [-0.0, 2.3, 7.19], [-7.98, -2.3, 7.77], [-0.0, 0.0, 9.87], [0.0, 2.3, 11.98], [-7.98, -2.3, 12.58], [0.0, 2.3, 14.35], [-7.98, -2.3, 14.95], [0.0, 0.0, 16.98], [0.0, 2.3, 19.0], [-7.98, -2.3, 19.61], [0.0, 2.3, 21.37], [-7.98, -2.3, 21.98], [-0.0, 6.94, 23.92], [-9.98, -1.02, 26.08], [-8.16, -2.37, 26.48], [-2.0, 5.76, 7.19], [-0.0, 4.61, 7.77], [-2.0, 3.46, 9.87], [-2.0, 5.76, 11.98], [-9.98, 1.15, 12.58], [-2.0, 5.76, 14.35], [-9.98, 1.15, 14.95], [-2.0, 3.46, 16.98], [-2.0, 5.76, 19.0], [-9.98, 1.15, 19.61], [-2.0, 5.76, 21.37], [0.0, 4.61, 21.97], [-1.99, 3.44, 23.99], [-1.99, 5.79, 25.84], [-9.98, 1.22, 26.84], [-3.33, -0.78, 40.67], [-4.98, 0.95, 39.82], [-1.66, 6.14, 37.9], [-3.33, 0.95, 36.97], [-1.66, 4.42, 35.08], [-3.33, -0.77, 34.16], [-3.32, 4.42, 32.28], [-4.99, -0.77, 31.38], [-3.34, -0.75, 29.47], [-5.03, 0.95, 28.67], [-3.33, 2.68, 40.67], [-4.98, 4.41, 39.82], [-1.66, 2.68, 37.9], [-3.33, 4.41, 36.97], [-1.66, 0.96, 35.08], [-3.33, 2.69, 34.16], [-3.31, 0.97, 32.28], [-4.99, 2.69, 31.38], [-3.33, 2.67, 29.44], [-4.95, 4.41, 28.67], [-6.65, -0.78, 40.67], [-8.31, 0.95, 39.82], [-4.99, -0.77, 37.9], [-6.65, 0.95, 36.97], [-4.99, 4.42, 35.08], [-6.65, -0.77, 34.16], [-6.67, 4.42, 32.28], [-8.33, -0.76, 31.33], [-6.65, -0.78, 29.44], [-8.32, 0.98, 28.57], [-6.65, 2.68, 40.67], [-8.31, -2.5, 39.82], [-4.99, 2.68, 37.9], [-6.65, 4.41, 36.97], [-4.99, 0.96, 35.08], [-6.65, 2.69, 34.16], [-6.66, 0.96, 32.28], [-8.33, 2.68, 31.35], [-6.64, 2.71, 29.47], [-8.18, -2.5, 28.56], [-9.98, -0.78, 40.67], [-1.66, 4.41, 39.82], [-8.31, -0.77, 37.9], [-9.98, 0.95, 36.97], [-8.31, -2.49, 35.08], [-9.98, -0.77, 34.16], [-9.98, -2.49, 32.27], [-1.65, 2.7, 31.33], [-9.98, -0.85, 29.32], [-1.65, 4.44, 28.57], [-9.98, 2.68, 40.67], [-1.66, 0.95, 39.82], [-8.31, 2.68, 37.9], [-9.98, -2.5, 36.97], [-8.31, 0.96, 35.08], [-9.98, 2.69, 34.16], [-9.98, 0.96, 32.27], [-1.65, 6.14, 31.35], [-9.98, 2.78, 29.4], [-1.8, 0.96, 28.56]], "largest_force_eV_per_A": 0.057}, "notes_on_the_results": {"warnings": ["Alone, the slab of NbP has rearranged, moving an atom of Nb by 2.0 Å. Its bare levels are that slab's, and the work is measured against it.", "The 4f electrons of Nd are held in the core, as for a trivalent atom. The earlier builds, which ran the first relaxations and any first HSE06 run, had pslibrary's PAW files with an added f projector that was set by agreement with VASP.", "The new slab is one more start, and not a search of the face's reconstructions, and the second joined cell is one more placing. A lower joined cell would have a higher work, and could have another line-up and dipole. The comparison with measurements had each search's own bare slabs and joined cell, so it doesn't test a work that is found this way."]}, "run_times": ["structure search with the learned potential PET-MAD and D3 (135 atoms): 153 s on 16 vCPUs (AMD EPYC).", "r²SCAN+rVV10 potentials and edges of a bulk crystal in our DFT code (5 atoms): 5 s on 16 vCPUs (AMD EPYC).", "HSE06 band edges of a bulk crystal in our DFT code (5 atoms): 28 s on 16 vCPUs (AMD EPYC).", "r²SCAN+rVV10 relaxation of a slab in our DFT code, 3 runs (60 to 135 atoms): 95 to 1,376 s each on 16 vCPUs (Intel Xeon).", "r²SCAN+rVV10 single point of a slab in our DFT code (135 atoms): 301 s on 60 vCPUs (Intel Xeon).", "r²SCAN+rVV10 single point of a slab in our DFT code, 2 runs (60 to 75 atoms): 74 to 238 s each on 16 vCPUs (Intel Xeon).", "r²SCAN+rVV10 single point of a slab in our DFT code, 2 runs (135 atoms): 231 to 310 s each on 32 vCPUs (AMD EPYC, Intel Xeon).", "r²SCAN+rVV10 single point of a slab in our DFT code, 3 runs (60 to 75 atoms): 63 to 106 s each on 16 vCPUs (AMD EPYC).", "potentials and band edges of a bulk crystal in our DFT code, in r²SCAN+rVV10 (5 atoms): 21 s on 16 vCPUs (Intel Xeon).", "r²SCAN+rVV10 relaxation of a slab in our DFT code (60 atoms): 101 s on 16 vCPUs (AMD EPYC).", "search of a film's placings with the learned potential PET-MAD and D3 (135 atoms): 77 s on 16 vCPUs (Intel Xeon).", "r²SCAN+rVV10 relaxation of a slab in our DFT code (135 atoms): 728 s on 32 vCPUs (AMD EPYC).", "HSE06 band edges of Nd₂O₂Se, at listed points and over the zone, in our DFT code (5 atoms): 12 s on 16 vCPUs (AMD EPYC)."]}